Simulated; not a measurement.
{"formula": "Rb3Cm(PO4)2", "space_group": "P-3m1", "property": "magnetic ground state among collinear orders", "method": {"name": "r²SCAN", "program": "dft", "known_error": "On compounds of Ce, Yb and the actinides in our tests, it told rightly whether a magnet has a net moment or is an antiferromagnet in 29 of 41, and gave moments to 30 of 43 that have no magnetic order."}, "notes": ["The moments are spins alone, and a site's is that within a sphere whose radius is about 0.4 of its atom's shortest bond.", "The values with spin–orbit coupling rest on a further run, with no atom moved and the spins started along c. All the others leave it out.", "Nearly all the compounds of Cm from which the hull is built are copies of like elements' compounds, so a missing competing phase is likelier than usual.", "The gap in r²SCAN is typically 20 to 30% too narrow, by our tests.", "With spin–orbit coupling a gap in r²SCAN is usually too narrow, so it needn't be nearer the real one than the gap without.", "The nearest spins form triangles, whose three spins can't all be opposed. So a non-collinear order, which this search leaves out, may be lower."], "caution": "Some of these results are doubtful; see the notes after them.", "values": {"magnetic_order": "antiferromagnetic", "kind_of_order_is_decided_in_this_method": false, "net_moment_μB_per_formula_unit": 0.0, "site_moments_μB": {"Cm": [6.41, -6.41]}, "with_spin_orbit": {"sizes_of_spin_moments_μB": {"Cm": 6.23}}, "without_it_on_the_same_k_points": {"sizes_of_spin_moments_μB": {"Cm": 6.41}}, "list_of_orders": [{"order": "the ground state's order (spins opposed in 2/3 of the Cm–Cm pairs at 5.80 Å and none at 8.10 Å)", "energy_meV_per_magnetic_atom": -0.5}, {"order": "spins opposed in 2/3 of the Cm–Cm pairs at 5.80 Å and all at 8.10 Å", "energy_meV_per_magnetic_atom": -0.5}, {"order": "parallel spins", "energy_meV_per_magnetic_atom": 0}, {"order": "spins opposed in none of the Cm–Cm pairs at 5.80 Å and all at 8.10 Å", "energy_meV_per_magnetic_atom": 0.0}]}, "structure": {"cell": {"a": 5.801, "c": 8.104}, "sites": [["Rb", "1a", 0, 0, 0], ["Rb", "2d", "1/3", "2/3", 0.2555], ["Cm", "1b", 0, 0, 0.5], ["P", "2d", "1/3", "2/3", 0.7357], ["O", "2d", "1/3", "2/3", 0.9222], ["O", "6i", 0.1883, 0.8117, 0.6681]], "relaxed_in": "r²SCAN", "starting_structure": "a guess, made by putting other elements into another crystal's structure, with its cell estimated from like compounds, by learned potentials and a fit to DFT's volumes"}, "ground_state": {"method": "r²SCAN", "program": "dft", "energy_above_hull_meV_per_atom": 0}, "notes_on_the_results": {"notes": ["By their coarse meshes of k-points, the list's energies can be several meV off.", "The lowest orders that were compared lie within 1 meV per magnetic atom of each other, so in this method the crystal would order only below about 10 K, if at all, unless other pairs of spins couple more strongly.", "The magnetic order is undecided, since the lowest states are too close to rank with confidence. One of them has a net moment of 7.0 μB per formula unit, and the values are for another. Spins are opposed in 2/3 of the Cm–Cm pairs at 5.80 Å and in none at 8.10 Å. The spins form alternating (100) layers, 5.0 Å apart.", "This is the lowest state found from four collinear starts. The list's distances and energies, per Cm, are from rougher runs with fewer k-points, on the structure relaxed from parallel spins. With the full k-points, and relaxed only where that promised a gain, this state lies 0.5 meV per Cm below parallel spins. Relaxing this order promised next to no gain, so its structure is the one to which the parallel start relaxed. The gap depends on the order: in r²SCAN and on the same k-points, another state, with a net moment of 7.0 μB per formula unit, has a gap that is 0.06 eV narrower."]}}